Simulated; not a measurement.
{"material": "P6/mmm YSi₂(10-10) on Pnma CaSnO₃(010)", "family": "metals on semiconductors and insulators", "design": {"substrate": "CaSnO3", "film": "YSi2 P6/mmm", "fit": 1}, "method": "One abrupt interface between two stoichiometric slabs in vacuum, at 0 K, with the film strained to the substrate. Indices are on the axes of each space group's standard setting. Each crystal was relaxed beforehand in r²SCAN+rVV10 in VASP. The learned potential PET-MAD ranked its faces and endings, and with D3 chose the arrangement, and but for magnetic metals and some other magnets set the film's thinning and inner displacements and each slab's far face, which DFT holds as they are. r²SCAN+rVV10 in our DFT code (PAW, 480 eV, dipole correction) relaxed up to 6 Å on each side of the interface, and the same atoms of each slab alone, for up to three pairs of endings. The values are those of the pair with the highest work of separation less the cost of its two cuts, which is the potential's less what the bare slabs gain in DFT. Band edges are those of the unstrained bulk crystals in HSE06, plus any spin–orbit shift from r²SCAN in VASP, lined up by the atoms' potentials in each slab's middle, and followed to the interface along any field there.", "check_against_measurements": {"summary": "The barriers were compared with published measurements on 249 pairs, whatever face was measured and with a pair's two barriers related by its measured gap, and were 0.45 eV off for electrons and 0.53 for holes (root mean square), with the largest misses on wide gaps. Their differences between two substrates under one metal beat predicting none, though for electrons only narrowly without the gaps of over 5 eV, but those between two metals on one substrate didn't: they were 0.44 eV off against 0.38, though 70% of those measured at 0.2 eV or more had the right sign. The works were compared with those of 62 pairs, mostly from liquid drops on ceramics or glass and then raised by 28% (the median by which the solid metals' calculated surface energies exceed their liquids' measured surface tensions), and were 0.76 J/m² too high on average, most of all on nitrides, SiC and diamond, and their differences were worse than predicting none (1.04 against 0.54 J/m²). The dipole is unchecked. Where two metals' barriers were calculated to differ by 0.65 eV or more, the measured difference was typically a third of that, so a ranking of metals is the calculation's, and may not hold in real contacts. The 25 electron barriers that were calculated at 0.6 eV or less, with 1.5 eV or more for holes, were 0.5 eV too low on average. About a fifth of the library was added after this comparison: most of its magnets, ordered alloys and semimetals, every crystal of over 24 atoms, and those with Pr, Nd or a noble gas. Eleven electron barriers with those metals, seven of them Cr's, were then 0.77 eV off, or 0.43 without Cr on BN, which was 2.2 eV too low. Three more were stopped unfinished.", "properties": {"electron barrier": {"bar": "missed, with an error in a change of substrate of 0.63 eV, against a bar of 0.40 and 1.31 for predicting no change", "least_change_taken_as_resolved": "0.65 eV"}, "hole barrier": {"bar": "missed, with an error in a change of substrate of 0.80 eV, against a bar of 0.40 and 1.71 for predicting no change", "least_change_taken_as_resolved": "0.8 eV"}}, "failed": {"a barrier's change between two metals on one substrate": "an error of 0.44 eV, against a bar of 0.40 and 0.38 for predicting no change", "work of separation": "an error in a change of 1.04 J/m², against a bar of 0.45 and 0.54 for predicting no change"}}, "known_limit": "Against measurements of liquid metals on crystals with a gap, this method's works of separation did worse than predicting no change. They are those of ideal, clean faces, and can be many times the measured ones, above all on diamond, SiC and nitrides.", "warnings": ["Nothing tests how far the two crystals would react in time, or whether this interface could be grown. Other faces, endings or oxygen contents can give very different values."], "caution": "Some of these results are doubtful; see the notes after them.", "substrate": {"formula": "CaSnO3", "space_group": "Pnma", "lattice_lengths_A": [5.683, 7.885, 5.51], "face": "(010)", "cells_in_the_ending": 1, "outer_planes_before_relaxing": "O₂, Sn₂ at 0.4 Å, O₂ at 0.9 Å, Ca₂O₂ at 2.4 Å", "on_the_relaxed_bare_face": "each element's outermost atom lies at a depth of 0.0 Å for O, 0.4 Å for Sn and 2.3 Å for Ca", "hse06_gap_eV": 4.21, "r2scan_rvv10_gap_without_spin_orbit_coupling_eV": 3.25, "spin_orbit_coupling_included": true, "bare_ionisation_energy_eV": 7.58, "bare_electron_affinity_eV": 3.37}, "film": {"formula": "YSi2", "space_group": "P6/mmm", "lattice_lengths_A": [4.067, 4.067, 3.975], "face": "(10-10)", "cells_in_the_ending": 1, "outer_planes_before_relaxing": "Si, Y at 1.2 Å, Si at 2.3 Å", "on_the_relaxed_bare_face": "each element's outermost atom lies at a depth of 0.0 Å for Si and 1.1 Å for Y", "note": "The lattice lengths are the unstrained crystal's, and the bare levels the strained film's.", "bare_work_function_eV": 4.53}, "fit": "2 cells of YSi₂(10-10) on 1 of CaSnO₃(010), with [1-21-3] along [001], in 31.3 Å² and 74 atoms; the film is strained by +0.3% and −3.5% in the plane and +2.5% along its normal", "values": {"electron_barrier_eV": 0.63, "hole_barrier_eV": 3.58, "work_of_separation_J_per_m2": 2.05, "shortest_distance_across_A": 1.67, "interface_dipole_eV": 0.54}, "standard_errors": {}, "definitions": {"electron_barrier_eV": "The substrate's conduction edge less the Fermi level.", "hole_barrier_eV": "The Fermi level less the substrate's valence edge.", "work_of_separation_J_per_m2": "The energy to part the interface into two relaxed slabs, with the film still strained.", "shortest_distance_across_A": "The shortest distance between an atom of the substrate and one of the film.", "interface_dipole_eV": "How far joining raises the film's levels against the substrate's, from where a common vacuum level puts them."}, "search": ["the learned potential PET-MAD, with D3's dispersion, relaxed 32 placings of 2 pairs of endings, and has a work of separation of 2.03 J/m² for this one", "CaSnO₃ ends, before relaxing and in one cell of its face, in O₂, Sn₂ at 0.4 Å, O₂ at 0.9 Å, Ca₂O₂ at 2.4 Å", "YSi₂ ends, before relaxing and in one cell of its face, in Si, Y at 1.2 Å, Si at 2.3 Å"], "other_endings": ["in the same DFT with CaSnO₃ ending in Ca₂O₂, O₂ at 1.5 Å, Sn₂ at 2.0 Å, O₂ at 2.4 Å, which ranks 1.11 J/m² behind: electron barrier −0.25 eV, hole barrier 4.46 eV, dipole +2.88 eV and work of separation 0.94 J/m², with a bare ionisation energy of 6.10 eV for CaSnO₃ and Si–O nearest across (its joined cell's furthest atom, of Si, moved 0.27 Å; less sure, for charge in r²SCAN's own bands and a negative barrier)"], "bonding": "shortest distance across 1.67 Å (Si–O, the film's atom first); contacts within 1.17 times their covalent radii and 0.7 Å of both atoms' shortest: Si–O 6.4 per nm² at 1.67–1.68 Å, Si–Sn 3.2 per nm² at 2.71 Å, Y–Sn 3.2 per nm² at 3.29 Å", "structure": {"cell_A": [[5.51, 0.0, 0.0], [0.0, 5.683, 0.0], [0.0, 0.0, 46.08]], "symbols": "Ca Ca O O O O Sn Sn O O Ca Ca O O O O Sn Sn O O Ca Ca O O O O Sn Sn O O Ca Ca O O O O Sn Sn O O Ca Ca O O O O Sn Sn O O Si Y Si Si Y Si Si Y Si Si Y Si Si Y Si Si Y Si Si Y Si Si Y Si", "substrate_atoms": 50, "positions_from_the_learned_potential_A": [[2.88, 0.35, 6.87], [5.38, 3.2, 6.87], [3.23, 2.62, 6.68], [5.04, 5.46, 6.68], [1.04, 1.75, 8.24], [1.72, 4.59, 8.25], [0.02, 0.01, 8.64], [2.74, 2.85, 8.64], [4.46, 3.94, 9.06], [3.8, 1.1, 9.06], [2.83, 5.37, 10.62], [5.44, 2.53, 10.62], [2.18, 3.06, 10.61], [0.57, 0.22, 10.61], [3.84, 1.14, 12.15], [4.42, 3.98, 12.15], [2.76, 2.84, 12.58], [0.0, 0.0, 12.58], [1.67, 4.54, 13.0], [1.09, 1.7, 13.0], [2.68, 0.31, 14.55], [0.08, 3.15, 14.55], [3.32, 2.62, 14.55], [4.94, 5.47, 14.55], [1.09, 1.7, 16.1], [1.67, 4.54, 16.1], [0.0, 0.0, 16.52], [2.76, 2.84, 16.52], [4.42, 3.98, 16.95], [3.84, 1.14, 16.95], [2.83, 5.38, 18.49], [5.43, 2.54, 18.49], [2.19, 3.06, 18.49], [0.57, 0.22, 18.49], [3.83, 1.12, 20.09], [4.44, 3.97, 20.1], [2.75, 2.85, 20.47], [5.51, 0.0, 20.45], [1.67, 4.56, 20.8], [1.08, 1.71, 20.81], [2.71, 0.33, 22.24], [0.03, 3.14, 22.29], [3.36, 2.59, 22.52], [4.89, 5.45, 22.51], [1.15, 1.61, 23.64], [1.7, 4.47, 23.59], [0.27, 5.65, 24.35], [2.55, 2.88, 24.48], [4.72, 3.88, 24.94], [4.53, 1.28, 25.47], [3.16, 4.21, 39.4], [3.16, 1.37, 38.3], [0.41, 1.37, 37.12], [1.78, 5.62, 35.87], [1.78, 2.78, 34.65], [1.78, 5.62, 33.54], [3.16, 4.2, 32.3], [3.14, 1.37, 31.18], [0.33, 1.41, 29.95], [1.77, 5.64, 28.86], [1.91, 2.75, 27.72], [1.85, 5.52, 26.59], [0.4, 1.37, 39.4], [0.41, 4.21, 38.3], [3.17, 4.21, 37.12], [4.54, 2.78, 35.87], [4.54, 5.62, 34.65], [4.54, 2.78, 33.54], [0.4, 1.36, 32.3], [0.42, 4.2, 31.18], [3.23, 4.16, 29.95], [4.65, 2.85, 28.46], [4.54, 5.68, 27.61], [5.32, 2.69, 25.94]], "relaxed_positions_A": [[2.88, 0.35, 6.87], [5.38, 3.2, 6.87], [3.23, 2.62, 6.68], [5.04, 5.46, 6.68], [1.04, 1.75, 8.24], [1.72, 4.59, 8.25], [0.02, 0.01, 8.64], [2.74, 2.85, 8.64], [4.46, 3.94, 9.06], [3.8, 1.1, 9.06], [2.83, 5.37, 10.62], [5.44, 2.53, 10.62], [2.18, 3.06, 10.61], [0.57, 0.22, 10.61], [3.84, 1.14, 12.15], [4.42, 3.98, 12.15], [2.76, 2.84, 12.58], [0.0, 0.0, 12.58], [1.67, 4.54, 13.0], [1.09, 1.7, 13.0], [2.68, 0.31, 14.55], [0.08, 3.15, 14.55], [3.32, 2.62, 14.55], [4.94, 5.47, 14.55], [1.09, 1.7, 16.1], [1.67, 4.54, 16.1], [0.0, 0.0, 16.52], [2.76, 2.84, 16.52], [4.42, 3.98, 16.95], [3.84, 1.14, 16.95], [2.83, 5.38, 18.49], [5.43, 2.54, 18.49], [2.19, 3.06, 18.49], [0.57, 0.22, 18.49], [3.83, 1.14, 20.06], [4.43, 3.98, 20.07], [2.76, 2.86, 20.48], [5.51, 0.01, 20.46], [1.68, 4.58, 20.78], [1.07, 1.73, 20.79], [2.72, 0.34, 22.24], [0.04, 3.14, 22.31], [3.36, 2.59, 22.49], [4.9, 5.46, 22.49], [1.17, 1.6, 23.61], [1.7, 4.47, 23.56], [0.28, 5.65, 24.35], [2.53, 2.89, 24.5], [4.69, 3.87, 24.86], [4.52, 1.29, 25.41], [3.14, 4.2, 39.38], [3.15, 1.36, 38.27], [0.4, 1.36, 37.09], [1.77, 5.61, 35.84], [1.77, 2.77, 34.62], [1.77, 5.61, 33.52], [3.14, 4.19, 32.27], [3.11, 1.36, 31.16], [0.3, 1.45, 29.93], [1.74, 5.66, 28.84], [1.84, 2.8, 27.72], [1.82, 5.62, 26.58], [0.39, 1.36, 39.38], [0.39, 4.2, 38.27], [3.15, 4.2, 37.09], [4.52, 2.77, 35.84], [4.52, 5.61, 34.62], [4.52, 2.77, 33.52], [0.39, 1.35, 32.27], [0.39, 4.23, 31.16], [3.19, 4.19, 29.94], [4.59, 2.87, 28.43], [4.5, 5.72, 27.58], [5.29, 2.71, 25.89]], "largest_force_eV_per_A": 0.01}, "notes_on_the_results": {"warnings": ["The crystals have begun to react or mix, and the values include that. These atoms have lost at least half of their shortest bonds to their own crystal, and are bonded to the other: 1 O of CaSnO₃ (from Sn to Si)."]}, "run_times": ["structure search with the learned potential PET-MAD and D3 (74 atoms): 171 s on 16 vCPUs (AMD EPYC).", "r²SCAN+rVV10 potentials and edges of a bulk crystal in our DFT code (20 atoms): 6 s on 16 vCPUs (AMD EPYC).", "HSE06 band edges of a bulk crystal in our DFT code (20 atoms): 8 s on 60 vCPUs (AMD EPYC).", "r²SCAN+rVV10 relaxation of a slab in our DFT code, 5 runs (24 to 74 atoms): 66 to 434 s each on 16 vCPUs (AMD EPYC, Intel Xeon).", "r²SCAN+rVV10 single point of a slab in our DFT code, 5 runs (24 to 74 atoms): 23 to 131 s each on 16 vCPUs (AMD EPYC, Intel Xeon)."]}